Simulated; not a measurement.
{"material": "amorphous Sb₂₁Ge₈Si₆Se₆₅", "family": "chalcogenide glasses", "design": {"Ge": 8, "As": 0, "Sb": 21, "Si": 6, "Ga": 0, "chalcogens": {"Se": 100}}, "nominal_atomic_percent": {"Sb": 21, "Ge": 8, "Si": 6, "Se": 65.0}, "method": "One small cell of this glass. Two learned potentials were used, both NEPs fitted to r²SCAN-D3. The second is the first, fitted further with 1,739 structures of Sb with S, Se or Te. The second quenched this cell from the melt, at the density of its own larger glasses. The first's quench, which is also among the runs, only gave the glass's own record its density. r²SCAN-D3 in the DFT code relaxed the atoms without spin, with the volume held, and HSE06 was run on the result. A gap lies between a cell's highest filled and lowest empty levels at Γ. The gap without tail states leaves about four orbitals per hundred atoms out of each band. The formation energy is from the elements' crystals, with no correction. The quench is many orders of magnitude faster than any real melt's, and the glass has no hydrogen or pores, so a deposited film may be denser or lighter. This composition may crystallise or unmix when it is really melted. The potentials' structures are approximate, which can leave the gaps a little too narrow, and the second's haven't been compared with measurements.", "check_against_measurements": "None of these values has been checked against measurements.", "atoms_in_the_cell": {"Ge": 7, "Sb": 18, "Se": 53, "Si": 4}, "shows_crystalline_order": false, "formation_energy_ev_per_atom": -0.212, "r2scan_gap_ev": null, "r2scan_gap_without_tail_states_ev": 1.836, "hse06_gap_ev": null, "hse06_gap_without_tail_states_ev": 2.327, "relaxation": {"converged": true, "largest_force_left_ev_per_angstrom": 0.029}, "structure_from_the_learned_potential": {"cubic_cell_side_angstrom": 13.728, "positions_angstrom": {"Ge": [[6.056, 5.51, 0.996], [8.197, 11.295, 10.811], [1.593, 10.865, 7.414], [11.013, 10.822, 2.098], [2.369, 7.473, 7.017], [0.271, 0.494, 7.167], [7.506, 1.562, 6.464]], "Sb": [[1.534, 4.393, 6.9], [2.475, 2.049, 9.839], [11.813, 7.63, 11.779], [5.237, 9.696, 8.378], [9.317, 0.435, 1.511], [11.104, 1.69, 9.322], [7.526, 9.126, 1.681], [3.474, 2.53, 1.528], [12.859, 3.856, 11.632], [5.761, 4.026, 11.3], [13.59, 7.151, 3.917], [4.62, 13.619, 4.446], [7.79, 7.367, 6.445], [3.051, 6.304, 13.661], [11.958, 4.073, 5.491], [0.598, 0.528, 13.656], [1.493, 9.402, 11.233], [10.269, 6.094, 2.156]], "Se": [[5.581, 8.693, 6.005], [8.158, 3.135, 10.257], [1.38, 13.008, 2.088], [3.088, 3.994, 12.52], [3.954, 5.161, 2.243], [0.162, 6.616, 7.28], [5.087, 12.633, 2.053], [10.088, 3.623, 3.392], [10.935, 7.343, 9.313], [4.978, 1.647, 10.547], [2.214, 9.377, 5.649], [6.801, 3.529, 13.688], [0.315, 12.222, 5.952], [7.54, 11.935, 13.005], [6.991, 6.129, 8.653], [3.218, 2.029, 4.109], [3.469, 5.741, 5.862], [0.105, 10.133, 9.119], [7.746, 8.935, 10.798], [2.521, 4.57, 9.319], [8.913, 3.509, 6.57], [13.586, 7.301, 1.25], [5.477, 7.09, 13.052], [0.531, 6.957, 11.231], [11.013, 7.179, 4.396], [7.854, 10.22, 4.02], [8.491, 13.375, 7.575], [8.073, 0.505, 12.941], [0.153, 4.529, 3.796], [9.831, 11.505, 4.058], [6.99, 0.998, 4.234], [3.068, 0.472, 12.729], [13.565, 10.551, 13.047], [10.943, 5.334, 12.584], [11.253, 12.671, 0.627], [13.265, 0.184, 9.388], [5.664, 2.639, 7.489], [13.147, 10.353, 3.088], [11.361, 1.736, 11.923], [7.607, 6.551, 2.635], [10.496, 11.046, 10.306], [10.804, 2.572, 1.33], [7.003, 12.76, 9.294], [3.653, 11.799, 8.098], [3.437, 7.909, 9.108], [10.012, 8.993, 0.892], [12.186, 4.041, 9.097], [8.976, 9.587, 7.255], [12.399, 1.481, 5.697], [2.538, 1.297, 7.29], [0.902, 2.811, 1.102], [3.436, 11.891, 12.738], [2.752, 9.573, 1.769]], "Si": [[3.104, 11.791, 1.279], [0.516, 9.505, 1.241], [9.553, 9.137, 9.404], [7.431, 3.903, 8.262]]}}, "structure_relaxed_by_dft": {"cubic_cell_side_angstrom": 13.728, "positions_angstrom": {"Ge": [[6.062, 5.644, 0.931], [8.146, 11.564, 10.559], [1.686, 10.944, 7.435], [11.223, 10.354, 1.963], [2.575, 7.496, 7.075], [0.059, 0.496, 7.499], [7.219, 1.615, 6.449]], "Sb": [[1.541, 4.304, 7.289], [2.078, 1.964, 10.488], [11.853, 7.883, 11.759], [5.389, 9.724, 8.106], [9.316, 13.348, 1.395], [10.832, 1.674, 9.764], [8.058, 8.648, 1.335], [2.896, 2.202, 0.761], [12.998, 4.058, 11.701], [5.345, 4.002, 11.534], [0.468, 6.96, 4.474], [4.514, 0.649, 4.018], [7.702, 7.282, 6.232], [3.231, 6.966, 13.654], [11.947, 3.989, 5.832], [13.113, 0.328, 0.194], [1.677, 9.493, 11.082], [11.575, 5.41, 2.649]], "Se": [[5.484, 8.57, 5.74], [7.876, 3.421, 10.615], [1.553, 13.507, 1.933], [2.706, 4.528, 12.937], [4.2, 6.367, 2.23], [0.318, 6.746, 7.382], [5.171, 13.086, 1.846], [10.101, 3.778, 4.019], [10.902, 7.494, 9.325], [4.512, 1.545, 11.187], [2.222, 9.403, 5.682], [6.206, 3.391, 0.233], [0.385, 12.361, 6.067], [7.221, 12.502, 12.54], [7.218, 6.24, 8.6], [3.491, 2.892, 3.204], [3.386, 5.647, 5.859], [0.173, 10.129, 9.049], [7.689, 9.212, 10.72], [2.57, 4.618, 9.55], [9.016, 3.039, 7.157], [0.614, 7.232, 1.419], [5.872, 6.991, 12.75], [0.528, 7.113, 11.155], [11.609, 7.198, 4.575], [8.016, 9.787, 3.741], [7.466, 13.035, 6.971], [8.619, 0.67, 12.74], [0.075, 4.369, 3.871], [9.924, 11.179, 3.789], [6.982, 1.575, 4.101], [1.665, 13.049, 11.441], [0.124, 10.439, 13.082], [11.138, 5.572, 12.67], [10.635, 11.578, 0.035], [12.917, 0.022, 9.64], [5.556, 2.868, 7.579], [13.372, 10.511, 2.907], [11.326, 2.091, 12.328], [7.96, 6.216, 2.238], [10.375, 11.291, 9.812], [11.452, 0.844, 2.155], [6.847, 13.092, 9.269], [3.775, 11.778, 8.132], [3.723, 7.931, 9.092], [10.611, 8.195, 1.271], [12.0, 3.892, 9.196], [8.862, 9.472, 7.082], [12.275, 1.403, 5.882], [2.263, 1.286, 7.899], [0.296, 2.734, 0.66], [3.577, 12.146, 12.539], [3.051, 10.022, 1.859]], "Si": [[3.172, 12.2, 1.068], [0.876, 9.486, 1.269], [9.486, 9.216, 9.265], [7.388, 3.97, 8.498]]}}, "notes_on_the_results": {"why_null": "Values of r2scan_gap_ev and hse06_gap_ev that aren't known to be sound are left out."}, "run_times": ["the first learned potential's quench at 0.5 K/ps in LAMMPS, 4 melts to a run, 4 runs (400 atoms): 7,289 to 7,373 s each on 4 vCPUs (AMD EPYC).", "the second learned potential's quench at 0.5 K/ps in LAMMPS, 16 melts to a run: 10,213 s on 16 vCPUs (AMD EPYC).", "the second learned potential's quench of small cells in LAMMPS, 6 cells to a run: 170 s on 8 vCPUs (AMD EPYC).", "r²SCAN-D3 relaxation of the atoms in the DFT code, 6 cells to a run: 665 s on 16 vCPUs (Intel Xeon).", "HSE06 single point, 6 cells to a run: 226 s on 16 vCPUs (Intel Xeon).", "r²SCAN-D3 single point, 6 cells to a run: 57 s on 16 vCPUs (AMD EPYC)."]}